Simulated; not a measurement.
{"formula": "AgGaS2", "space_group": "Pna2_1", "property": "surface energy and band edges", "of": {"face": "(1 1 0)", "terminations": ["AgS, with AgS at 0.41 Å beneath it as cut", "Ag, with S at 0.15 Å beneath it as cut"]}, "method": {"name": "r²SCAN on a slab", "program": "dft"}, "notes": ["The cut breaks 5.9 Ag–S (2.55 to 2.57 Å) and 3.0 Ga–S (2.28 to 2.29 Å) bonds per nm², for the two new faces together.", "The slab's two sides differ, so its energy and stress are their means, and any pair of numbers is in the order of the terminations.", "The slab is bare and stoichiometric. A learned potential (PET-OMat) chose its cut.", "The remaining notes are on the crystal's structure and ground state.", "r²SCAN puts Cu's and Ag's filled d levels too high, so such a compound's gap is typically 0.6 to 1.1 eV too narrow, and can close."], "caution": "Some of these results are doubtful; see the notes after them.", "values": {"mean_surface_energy_J_per_m2": null, "ionisation_energy_eV": null, "electron_affinity_eV": null}, "structure": {"cell": {"a": 6.631, "b": 8.043, "c": 6.478}, "sites": [["Ag", "4a", 0.0856, 0.1263, 0], ["Ga", "4a", 0.0689, 0.6261, 0.008], ["S", "4a", 0.0589, 0.6083, 0.6545], ["S", "4a", 0.1001, 0.1404, 0.6097]], "relaxed_in": "r²SCAN", "starting_structure": "a guess, made by putting other elements into another crystal's structure, and relaxing or resizing it with learned potentials", "slab": {"atoms": 48, "thickness_A": 15.3, "surface_cell": {"a": 6.48, "b": 10.42, "gamma": 90.0}}}, "ground_state": {"method": "r²SCAN", "program": "dft", "energy_above_hull_meV_per_atom": 0, "magnetic_order": "none"}, "notes_on_the_results": {"notes": ["As cut, the slab has an electric field inside, from a polar cut or from charge that passes between its sides, and it wasn't relaxed. Another termination of this face needn't have one. Such a field tilts a slab's levels, and makes its energy depend on its thickness. So its figures are unreliable, and none is given as a value."], "on_the_method": {"known_error": "None applies, since it gives no value."}}, "run_times": {"this_property": ["The learned potential PET-OMat, first guess at the structure, which DFT may not use (16 atoms): 10 s on 4 vCPUs (AMD EPYC).", "The learned potential PET-OMat, screening and relaxations of candidate slabs, 3 runs (at most 128 atoms): from 79 s (1 face) to 10 min (14 faces) on 16 vCPUs, summing to 13 min.", "r²SCAN relaxation in a fixed cell, 8 runs (cell with vacuum): from 17 s (32 atoms, 6 k-points, 5 steps) to 39 s (48 atoms, 6 k-points, 7 steps) on 16 vCPUs (AMD EPYC), summing to 3.6 min.", "r²SCAN single point, 13 runs: from 11 s (32 atoms, 12 k-points, cell with vacuum) to 12 min (96 atoms, 27 k-points, cell with vacuum) on 16 vCPUs, summing to 21 min.", "r²SCAN single point, 9 runs: from 18 s (16 atoms, 48 k-points) to 54 s (32 atoms, 8 k-points, cell with vacuum) on 4 vCPUs (AMD EPYC), summing to 4.1 min.", "r²SCAN single point with band energies, 4 runs (48 atoms, cell with vacuum): from 47 s (8 k-points, bands at 14 k-points) to 68 s (12 k-points, bands at 20 k-points) on 16 vCPUs (AMD EPYC), summing to 3.8 min.", "r²SCAN single point with band energies, 2 runs (16 atoms, bands at 1 k-point): 11 s (24 k-points) and 15 s (36 k-points) on 4 vCPUs (AMD EPYC).", "HSE06 single point with band energies (16 atoms, 36 k-points, bands at 1 k-point): 19 s on 16 vCPUs (AMD EPYC).", "HSE06 single point, 4 runs (32 atoms, 4 k-points, cell with vacuum): 30 to 47 s each on 16 vCPUs (AMD EPYC), summing to 2.5 min.", "Together these used 12 vCPU-hours.", "These runs were for 6 cuts of its faces together."]}}